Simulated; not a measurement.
{"title": "He dissolved in C49 TiSi₂, between its sites and at its vacancies", "series": ["He in silicides, at vacancies", "He in silicides, between the sites", "Light impurities in C49 TiSi₂, at Si vacancies", "Light impurities in C49 TiSi₂, at Ti vacancies", "Light impurities in C49 TiSi₂, between the sites"], "method": "Plane-wave PAW DFT in VASP 6.6.1, in a neutral periodic cell of the ideal crystal, of fixed size, with no spin–orbit coupling. The supercells have no spin, though PBEsol tested the guest's main structures for a moment. The learned potentials PET-MAD-S 1.6 and PET-OMAD-S 1.0 proposed structures and shaped the optimiser's steps, and give none of the values. r²SCAN relaxed them with quicker settings: a coarse 2×2×2 k-mesh, a smearing of 0.2 eV, a cutoff of 400 eV, and softer PAW datasets, some with fewer semicore shells. Those also gave the guest's force constants, by central differences with the host held still. Its final energies are single points at 500 eV, with the recommended or harder datasets, on a 5×5×5 mesh in the coarse mesh's density (Harris's energy), extrapolated from a smearing of 0.1 eV to none. For those each structure was given any symmetry that it had within 0.1 Å, and stretched to those datasets' lattice, which was relaxed at 800 eV. r²SCAN+rVV10, PBEsol and RPBE gave single points at those structures on the coarse mesh, stretched to each one's own lattice (for r²SCAN+rVV10 only to first order, by the pressure), and take r²SCAN's correction for the mesh and its force constants. Each relaxed its own gases and elements.", "search": "Each potential relaxed the guest from starts all over the crystal and within 2.8 Å of each vacancy, and shook the lowest forms. Forms with a neighbour of another element in the vacancy, and the guest at that neighbour's site, were also sought. r²SCAN screened the unlike low ones by single points, and relaxed the likeliest. A lower form can be missed, and the guest meets no other defect or guest. Twenty random cases were searched again, harder and from another seed but with the same potentials. They gave no lower interstitial, and one trap that was 0.04 eV lower. ", "definitions": "A solution energy is that of putting one guest atom in the crystal, in the lowest form found, and is positive where that costs energy. It's static unless it has the zero-point energies, of the guest and the gas alone. At a vacancy the guest may take the empty site or lie beside it, and the removed atom joins its own pure element (diamond-cubic Si; hexagonal close-packed Ti), so those energies are lower in a crystal that is poor in that element, and the sites are not for one equilibrium. A binding energy is that gained when an interstitial guest meets a vacancy that is already there. A solubility is the guests per host atom in equilibrium with 1 bar of each named gas, for an ideal gas and guests that don't meet. Above about −2 it only says how far the guest's activity must fall for the solution to be dilute, and any compound that the guest forms with the host would cap it. Values at a temperature count the guest's own harmonic vibrations and its equivalent places, but not the host's vibrations, expansion, melting or changes of phase, which can be worth a decade or two. A relaxation volume is the defect's swelling of the crystal at a fixed shape: the rise in the cell's pressure times its volume, over the bulk modulus for an even scaling of the perfect crystal. A free crystal's can differ much where the crystal is anisotropic or its atoms shift under pressure, and a small one even in sign. The strain energy is roughly what the even swelling would release, and hasn't been taken off.", "known_errors": "We found no sound measurement for this sort of guest and host, so these values are unchecked. In tests, a still finer mesh moved solution and binding energies by up to 0.07 eV (6%) in eight cases, harder datasets at 600 eV by up to 0.04 eV (1%) in six, and a self-consistent density moved five solution energies by up to 0.03 eV (1%). Seventeen metals' vacancies were within 3% of a second program's. The fine mesh's own correction can be 0.6 eV (20 to 60%), so the other methods, which borrow it, aren't wholly independent. The cell's size wasn't tested. Relaxation volumes come from the coarse mesh, and were up to 12% off for five interstitials, and probably about 20% for copper's vacancy, though one doubtful test gave 50%.", "host": {"name": "C49 TiSi₂", "structure": "ZrSi₂ type (C49)", "space_group": "Cmcm (63)", "r²SCAN lattice constants, Å": [3.53, 13.537, 3.567], "r²SCAN bulk modulus, under a uniform stretch with no relaxation, GPa": 145, "supercell": "120 sites, about 13 Å or more from their images", "formation energy, eV per atom": {"r²SCAN": -0.54, "r²SCAN+rVV10": -0.57, "PBEsol": -0.67, "RPBE": -0.52}, "r²SCAN mean Bader charges, e": {"Ti": 1.23, "Si": -0.61}}, "forms": {"as an interstitial": {"solution energy, eV": {"from He gas": {"static": {"r²SCAN": 4.1, "r²SCAN+rVV10": 4.09, "PBEsol": 3.83, "RPBE": 3.99}, "with zero-point energies": {"r²SCAN": 4.23, "r²SCAN+rVV10": 4.23, "PBEsol": 3.97, "RPBE": 4.13}}}, "agreement": "r²SCAN, r²SCAN+rVV10, PBEsol and RPBE put the static solution energy from He gas from 3.83 to 4.10 eV, a spread of 7% of r²SCAN's value.", "log₁₀ of the solubility in this form": {"under He": {"100 °C": {"r²SCAN": -63.3, "r²SCAN+rVV10": -63.2, "PBEsol": -59.7, "RPBE": -61.9}, "400 °C": {"r²SCAN": -38.3, "r²SCAN+rVV10": -38.2, "PBEsol": -36.3, "RPBE": -37.5}, "800 °C": {"r²SCAN": -26.6, "r²SCAN+rVV10": -26.6, "PBEsol": -25.4, "RPBE": -26.1}}}, "r²SCAN's lowest form": {"form": "The guest lies 1.72 Å from the nearest site, which is one of Si.", "guest's nearest atoms' distances, Å": {"Si": [1.98, 2.08, 2.08, 2.09, 2.09]}, "guest's Bader charge, e": -0.2, "guest's Bader volume, Å³": 3.8, "quanta of the guest's vibrations, meV": [87, 89, 97], "relaxation volume, Å³": 8.3, "strain energy of the fixed cell, eV": 0.02, "atoms around the guest (x y z from it, Å)": "Si 0.00 -1.98 0.00; Si 1.85 0.93 0.00; Si -1.85 0.93 0.00; Si 0.00 0.94 -1.87; Si 0.00 0.94 1.87; Ti -1.77 -1.12 -1.79; Ti -1.77 -1.12 1.79; Ti 1.77 -1.12 -1.79; Ti 1.77 -1.12 1.79; Ti 0.00 2.88 0.00"}}, "at the Si vacancy": {"site": "Si has 2 kinds of site, and its lowest vacancy found is on the Wyckoff site 4c with or without the guest.", "lone vacancy's formation energy, eV": {"r²SCAN": 0.69, "r²SCAN+rVV10": 0.8, "PBEsol": 1.13, "RPBE": 0.7}, "solution energy, with the making of the vacancy, eV": {"from He gas": {"static": {"r²SCAN": 2.42, "r²SCAN+rVV10": 2.5, "PBEsol": 2.75, "RPBE": 2.47}, "with zero-point energies": {"r²SCAN": 2.5, "r²SCAN+rVV10": 2.58, "PBEsol": 2.83, "RPBE": 2.55}}}, "binding energy, eV": {"static": {"r²SCAN": 2.37, "r²SCAN+rVV10": 2.39, "PBEsol": 2.21, "RPBE": 2.22}, "with zero-point energies": {"r²SCAN": 2.43, "r²SCAN+rVV10": 2.44, "PBEsol": 2.27, "RPBE": 2.27}}, "agreement": "r²SCAN, r²SCAN+rVV10, PBEsol and RPBE put the static binding energy from 2.21 to 2.39 eV, a spread of 8% of r²SCAN's value.", "log₁₀ of the vacancies per host atom that would trap half of the guests": {"100 °C": {"r²SCAN": -33.5, "r²SCAN+rVV10": -33.7, "PBEsol": -31.4, "RPBE": -31.4}, "400 °C": {"r²SCAN": -19.1, "r²SCAN+rVV10": -19.2, "PBEsol": -17.9, "RPBE": -17.9}, "800 °C": {"r²SCAN": -12.4, "r²SCAN+rVV10": -12.5, "PBEsol": -11.7, "RPBE": -11.7}}, "in r²SCAN": {"form": "The guest is on a site of Si, 0.55 Å from its centre.", "guest's nearest atoms' distances, Å": {"Ti": [2.58, 2.58, 2.58, 2.58, 3.28, 3.28], "Si": [2.58, 2.58, 2.67, 2.67, 2.7, 2.7]}, "guest's Bader charge, e": -0.12, "guest's Bader volume, Å³": 5.4, "quanta of the guest's vibrations, meV": [38, 57, 64], "relaxation volume, Å³": 0.8, "strain energy of the fixed cell, eV": 0.0, "atoms around the guest (x y z from it, Å)": "Ti 1.80 -0.05 1.84; Ti 1.80 -0.05 -1.84; Ti -1.80 -0.05 1.84; Ti -1.80 -0.05 -1.84; Si 0.00 1.96 -1.68; Si 0.00 1.96 1.68; Si -1.76 -2.01 0.00; Si 1.76 -2.01 0.00; Si 0.00 -2.03 1.78; Si 0.00 -2.03 -1.78; Ti -1.79 2.75 0.00; Ti 1.79 2.75 0.00"}}, "at the Ti vacancy": {"lone vacancy's formation energy, eV": {"r²SCAN": 2.93, "r²SCAN+rVV10": 2.99, "PBEsol": 2.92, "RPBE": 2.6}, "solution energy, with the making of the vacancy, eV": {"from He gas": {"static": {"r²SCAN": 4.08, "r²SCAN+rVV10": 4.1, "PBEsol": 3.97, "RPBE": 3.87}, "with zero-point energies": {"r²SCAN": 4.17, "r²SCAN+rVV10": 4.2, "PBEsol": 4.07, "RPBE": 3.97}}}, "binding energy, eV": {"static": {"r²SCAN": 2.95, "r²SCAN+rVV10": 2.98, "PBEsol": 2.78, "RPBE": 2.72}, "with zero-point energies": {"r²SCAN": 2.99, "r²SCAN+rVV10": 3.02, "PBEsol": 2.82, "RPBE": 2.75}}, "agreement": "r²SCAN, r²SCAN+rVV10, PBEsol and RPBE put the static binding energy from 2.72 to 2.98 eV, a spread of 9% of r²SCAN's value.", "log₁₀ of the vacancies per host atom that would trap half of the guests": {"100 °C": {"r²SCAN": -40.9, "r²SCAN+rVV10": -41.3, "PBEsol": -38.6, "RPBE": -37.8}, "400 °C": {"r²SCAN": -23.1, "r²SCAN+rVV10": -23.3, "PBEsol": -21.8, "RPBE": -21.3}, "800 °C": {"r²SCAN": -14.8, "r²SCAN+rVV10": -14.9, "PBEsol": -14.0, "RPBE": -13.7}}, "in r²SCAN": {"form": "The guest is on a site of Ti, 0.08 Å from its centre.", "guest's nearest atoms' distances, Å": {"Si": [2.48, 2.48, 2.48, 2.48, 2.66, 2.66, 2.68, 2.68, 2.69, 2.69]}, "guest's Bader charge, e": -0.09, "guest's Bader volume, Å³": 5.1, "quanta of the guest's vibrations, meV": [64, 65, 67], "relaxation volume, Å³": -1.2, "strain energy of the fixed cell, eV": 0.0, "atoms around the guest (x y z from it, Å)": "Si -1.70 0.47 -1.75; Si -1.70 0.47 1.75; Si 1.70 0.47 -1.75; Si 1.70 0.47 1.75; Si 0.00 -2.00 1.76; Si 0.00 -2.00 -1.76; Si 1.75 -2.03 0.00; Si -1.75 -2.03 0.00; Si -1.75 2.05 0.00; Si 1.75 2.05 0.00; Ti 0.00 2.72 -1.80; Ti 0.00 2.72 1.80"}}}, "run_times": ["a perfect crystal, relaxed in r²SCAN in VASP, 4 runs (2 to 6 atoms): 74 to 1,802 s each on 32 vCPUs (AMD EPYC, Intel Xeon).", "a perfect crystal, relaxed in PBEsol in VASP, 3 runs (2 to 6 atoms): 35 to 1,110 s each on 32 vCPUs (AMD EPYC).", "a perfect crystal, relaxed in RPBE in VASP, 3 runs (2 to 6 atoms): 33 to 1,062 s each on 32 vCPUs (AMD EPYC, Intel Xeon).", "a perfect crystal, relaxed in r²SCAN+rVV10 in VASP, 3 runs (2 to 6 atoms): 77 to 1,292 s each on 32 vCPUs (AMD EPYC, Intel Xeon).", "a reference gas, relaxed in r²SCAN in VASP, with its vibrations (1 atoms): 48 s on 16 vCPUs (AMD EPYC).", "a reference gas, relaxed in PBEsol in VASP, with its vibrations (1 atoms): 33 s on 16 vCPUs (AMD EPYC).", "a reference gas, relaxed in RPBE in VASP, with its vibrations (1 atoms): 43 s on 16 vCPUs (AMD EPYC).", "a reference gas, relaxed in r²SCAN+rVV10 in VASP, with its vibrations (1 atoms): 65 s on 16 vCPUs (AMD EPYC).", "single points in r²SCAN and r²SCAN+rVV10 in VASP, with Bader charges by critic2, and r²SCAN's levels on the fine mesh, 12 runs (119 to 121 atoms): 3,016 to 10,111 s each on 32 vCPUs (AMD EPYC, Intel Xeon).", "a PBEsol single point in VASP, on the coarse mesh, 12 runs (119 to 121 atoms): 474 to 947 s each on 16 vCPUs (AMD EPYC, Intel Xeon).", "a RPBE single point in VASP, on the coarse mesh, 12 runs (119 to 121 atoms): 540 to 916 s each on 16 vCPUs (AMD EPYC, Intel Xeon).", "a search for forms and paths with the learned potential PET-MAD-S 1.6, which only proposes structures (121 atoms): 790 s on 8 vCPUs (Intel Xeon).", "a search for forms and paths with the learned potential PET-OMAD-S 1.0, which only proposes structures (121 atoms): 683 s on 8 vCPUs (AMD EPYC).", "the choice of the next runs, with any further paths from the learned potential PET-MAD-S 1.6, 9 runs: 2 to 237 s each on 4 vCPUs (AMD EPYC, Intel Xeon).", "a r²SCAN single point in VASP, to screen a proposed structure, 40 runs (119 to 121 atoms): 506 to 1,478 s each on 16 vCPUs (AMD EPYC, Intel Xeon).", "a r²SCAN relaxation in VASP, with the guest's force constants, 4 runs (120 to 121 atoms): 2,631 to 3,677 s each on 32 vCPUs (AMD EPYC, Intel Xeon).", "a r²SCAN search for a saddle in VASP, with the guest's force constants and a descent to its ends, 9 runs (121 atoms): 2,283 to 10,852 s each on 32 vCPUs (AMD EPYC, Intel Xeon).", "a r²SCAN search for a saddle in VASP, from an elastic band, with the guest's force constants and a descent to its ends, 3 runs (121 atoms): 15,013 to 19,742 s each on 32 vCPUs (AMD EPYC).", "PBEsol single points in VASP, with and without spin, 4 runs (120 to 121 atoms): 1,359 to 2,421 s each on 16 vCPUs (AMD EPYC).", "a search for single sites' forms with the learned potential PET-MAD-S 1.6, which only proposes structures, 2 runs (119 atoms): 525 to 551 s each on 4 vCPUs (AMD EPYC).", "a search for single sites' forms with the learned potential PET-OMat-S 1.0, which only proposes structures, 2 runs (119 atoms): 313 to 382 s each on 4 vCPUs (AMD EPYC).", "a r²SCAN relaxation in VASP, 2 runs (119 atoms): 767 to 2,334 s each on 32 vCPUs (AMD EPYC, Intel Xeon).", "a search for the guest's forms at a vacancy with the learned potential PET-MAD-S 1.6, which only proposes structures, 4 runs (120 atoms): 153 to 493 s each on 8 vCPUs (AMD EPYC).", "a search for the guest's forms at a vacancy with the learned potential PET-OMAD-S 1.0, which only proposes structures, 2 runs (120 atoms): 86 to 155 s each on 8 vCPUs (AMD EPYC)."]}